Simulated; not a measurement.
{"material": "Im-3m Mo(110) on P4₂/m La₂Pd₂O₅(100)", "family": "metals on semiconductors and insulators", "design": {"substrate": "La2Pd2O5", "film": "Mo", "fit": 1}, "method": "One abrupt interface between two stoichiometric slabs in vacuum, at 0 K, with the film strained to the substrate. Indices are on the axes of each space group's standard setting. Each crystal was relaxed beforehand in r²SCAN+rVV10 in VASP. The learned potential PET-MAD ranked its faces and endings, and with D3 chose the arrangement, and but for magnetic metals and some other magnets set the film's thinning and inner displacements and each slab's far face, which DFT holds as they are. r²SCAN+rVV10 in our DFT code (PAW, 480 eV, dipole correction) relaxed up to 6 Å on each side of the interface, and the same atoms of each slab alone, for up to three pairs of endings. The values are those of the pair with the highest work of separation less the cost of its two cuts, which is the potential's less what the bare slabs gain in DFT. Band edges are those of the unstrained bulk crystals in HSE06, plus any spin–orbit shift from r²SCAN in VASP, lined up by the atoms' potentials in each slab's middle, and followed to the interface along any field there.", "check_against_measurements": {"summary": "The barriers were compared with published measurements on 249 pairs, whatever face was measured and with a pair's two barriers related by its measured gap, and were 0.45 eV off for electrons and 0.53 for holes (root mean square), with the largest misses on wide gaps. Their differences between two substrates under one metal beat predicting none, though for electrons only narrowly without the gaps of over 5 eV, but those between two metals on one substrate didn't: they were 0.44 eV off against 0.38, though 70% of those measured at 0.2 eV or more had the right sign. The works were compared with those of 62 pairs, mostly from liquid drops on ceramics or glass and then raised by 28% (the median by which the solid metals' calculated surface energies exceed their liquids' measured surface tensions), and were 0.76 J/m² too high on average, most of all on nitrides, SiC and diamond, and their differences were worse than predicting none (1.04 against 0.54 J/m²). The dipole is unchecked. Where two metals' barriers were calculated to differ by 0.65 eV or more, the measured difference was typically a third of that, so a ranking of metals is the calculation's, and may not hold in real contacts. The 25 electron barriers that were calculated at 0.6 eV or less, with 1.5 eV or more for holes, were 0.5 eV too low on average. About a fifth of the library was added after this comparison: most of its magnets, ordered alloys and semimetals, every crystal of over 24 atoms, and those with Pr, Nd or a noble gas. Eleven electron barriers with those metals, seven of them Cr's, were then 0.77 eV off, or 0.43 without Cr on BN, which was 2.2 eV too low. Three more were stopped unfinished.", "properties": {"electron barrier": {"bar": "missed, with an error in a change of substrate of 0.63 eV, against a bar of 0.40 and 1.31 for predicting no change", "least_change_taken_as_resolved": "0.65 eV"}, "hole barrier": {"bar": "missed, with an error in a change of substrate of 0.80 eV, against a bar of 0.40 and 1.71 for predicting no change", "least_change_taken_as_resolved": "0.8 eV"}}, "failed": {"a barrier's change between two metals on one substrate": "an error of 0.44 eV, against a bar of 0.40 and 0.38 for predicting no change", "work of separation": "an error in a change of 1.04 J/m², against a bar of 0.45 and 0.54 for predicting no change"}}, "warnings": ["Nothing tests how far the two crystals would react in time, or whether this interface could be grown. Other faces, endings or oxygen contents can give very different values."], "caution": "Some of these results are doubtful; see the notes after them.", "substrate": {"formula": "La2Pd2O5", "space_group": "P4_2/m", "lattice_lengths_A": [6.678, 6.678, 5.611], "face": "(100)", "cells_in_the_ending": 1, "outer_planes_before_relaxing": "O, La at 0.7 Å, O₂ at 1.3 Å, La at 1.8 Å (the cut goes through a plane of O₂, and leaves it partly filled, with O)", "on_the_relaxed_bare_face": "each element's outermost atom lies at a depth of 0.0 Å for O, 0.7 Å for La and 2.0 Å for Pd", "hse06_gap_eV": 2.86, "r2scan_rvv10_gap_without_spin_orbit_coupling_eV": 1.48, "spin_orbit_coupling_included": true, "bare_ionisation_energy_eV": 5.47, "bare_electron_affinity_eV": 2.61}, "film": {"formula": "Mo", "space_group": "Im-3m", "lattice_lengths_A": [3.149, 3.149, 3.149], "face": "(110)", "cells_in_the_ending": 1, "outer_planes_before_relaxing": "Mo, Mo at 2.2 Å", "note": "The lattice lengths are the unstrained crystal's, and the bare levels the strained film's.", "bare_work_function_eV": 4.75}, "fit": "11 cells of Mo(110) on 2 of La₂Pd₂O₅(100), with [3-3-1] along [010], in 74.9 Å² and 210 atoms; the film is strained by +0.6% and −3.4% in the plane and +1.0% along its normal", "values": {"electron_barrier_eV": 1.39, "hole_barrier_eV": 1.47, "work_of_separation_J_per_m2": 2.78, "shortest_distance_across_A": 1.91, "interface_dipole_eV": 0.75}, "standard_errors": {}, "definitions": {"electron_barrier_eV": "The substrate's conduction edge less the Fermi level.", "hole_barrier_eV": "The Fermi level less the substrate's valence edge.", "work_of_separation_J_per_m2": "The energy to part the interface into two relaxed slabs, with the film still strained.", "shortest_distance_across_A": "The shortest distance between an atom of the substrate and one of the film.", "interface_dipole_eV": "How far joining raises the film's levels against the substrate's, from where a common vacuum level puts them."}, "search": ["the learned potential PET-MAD, with D3's dispersion, relaxed 32 placings, and has a work of separation of 2.84 J/m² for this one", "La₂Pd₂O₅ ends, before relaxing and in one cell of its face, in O, La at 0.7 Å, O₂ at 1.3 Å, La at 1.8 Å (the cut goes through a plane of O₂, and leaves it partly filled, with O)"], "other_endings": [], "bonding": "shortest distance across 1.91 Å (Mo–O, the film's atom first); contacts within 1.17 times their covalent radii and 0.7 Å of both atoms' shortest: Mo–O 18.7 per nm² at 1.91–2.25 Å, Mo–Pd 5.3 per nm² at 2.54–2.81 Å", "structure": {"cell_A": [[0.0, 6.678, 0.0], [-11.222, 0.0, 0.0], [0.0, 0.0, 53.76]], "symbols": "O La O O La Pd O O Pd Pd O O Pd La O O La O O La O O La Pd Pd O O Pd O O Pd La O O La O O La O O La Pd Pd O O Pd O O Pd La O O La O O La O O La Pd Pd O O Pd O O Pd La O O La O O La O O La Pd O O Pd Pd O O Pd La O O La O O La O O La Pd Pd O O Pd O O Pd La O O La O O La O O La Pd Pd O O Pd O O Pd La O O La O O La O O La Pd Pd O O Pd O O Pd La O O La O Mo Mo Mo Mo Mo Mo Mo Mo Mo Mo Mo Mo Mo Mo Mo Mo Mo Mo Mo Mo Mo Mo Mo Mo Mo Mo Mo Mo Mo Mo Mo Mo Mo Mo Mo Mo Mo Mo Mo Mo Mo Mo Mo Mo Mo Mo Mo Mo Mo Mo Mo Mo Mo Mo Mo Mo Mo Mo Mo Mo Mo Mo Mo Mo Mo Mo", "substrate_atoms": 144, "positions_from_the_learned_potential_A": [[-1.53, 0.41, 7.28], [-5.77, 1.92, 7.98], [-1.37, 3.91, 8.55], [-4.19, 3.99, 8.5], [-2.63, 5.96, 8.81], [-2.85, 2.7, 9.27], [-4.23, 1.31, 9.8], [-1.47, 1.35, 9.92], [-5.56, 4.63, 9.83], [-5.61, 2.06, 11.14], [-1.43, 5.35, 11.07], [-4.14, 5.35, 11.1], [-2.79, 4.0, 11.76], [-2.81, 0.71, 12.05], [-4.23, 2.72, 12.48], [-1.35, 2.72, 12.5], [-5.61, 4.92, 13.1], [-1.4, 0.0, 13.81], [-4.21, 0.0, 13.81], [-5.61, 1.76, 14.53], [-1.36, 3.97, 15.15], [-4.25, 3.97, 15.15], [-2.81, 5.96, 15.57], [-2.81, 2.7, 15.88], [-5.61, 4.61, 16.52], [-4.17, 1.34, 16.52], [-1.45, 1.34, 16.52], [-5.61, 2.06, 17.79], [-1.45, 5.34, 17.79], [-4.17, 5.34, 17.79], [-2.81, 3.97, 18.43], [-2.81, 0.71, 18.73], [-4.25, 2.7, 19.15], [-1.36, 2.7, 19.15], [-5.61, 4.92, 19.78], [-1.4, 0.0, 20.49], [-4.21, 0.0, 20.49], [-5.61, 1.76, 21.2], [-1.36, 3.97, 21.83], [-4.25, 3.97, 21.83], [-2.81, 5.96, 22.25], [-2.81, 2.7, 22.55], [-5.61, 4.61, 23.2], [-4.17, 1.34, 23.2], [-1.45, 1.34, 23.2], [-5.61, 2.06, 24.46], [-1.45, 5.34, 24.46], [-4.17, 5.34, 24.46], [-2.81, 3.97, 25.1], [-2.81, 0.71, 25.41], [-4.25, 2.7, 25.83], [-1.36, 2.7, 25.83], [-5.61, 4.92, 26.46], [-1.4, 0.0, 27.17], [-4.21, 0.0, 27.17], [-5.61, 1.76, 27.88], [-1.34, 3.95, 28.49], [-4.25, 3.96, 28.41], [-2.82, 5.91, 28.87], [-2.82, 2.72, 29.26], [-5.62, 4.63, 29.73], [-4.12, 1.32, 29.86], [-1.52, 1.42, 29.98], [-5.96, 1.12, 31.36], [-1.4, 5.46, 31.03], [-4.17, 5.26, 30.99], [-2.22, 3.21, 33.25], [-2.91, 0.4, 31.87], [-4.8, 1.24, 33.08], [-1.67, 0.12, 34.0], [-5.24, 3.67, 32.3], [-4.49, 5.1, 34.12], [-7.14, 0.41, 7.28], [-0.16, 1.92, 7.98], [-6.98, 3.91, 8.55], [-9.8, 3.99, 8.5], [-8.24, 5.96, 8.81], [-8.46, 2.7, 9.27], [-9.84, 1.31, 9.8], [-7.08, 1.35, 9.92], [-11.17, 4.63, 9.83], [-0.0, 2.06, 11.14], [-7.04, 5.35, 11.07], [-9.75, 5.35, 11.1], [-8.4, 4.0, 11.76], [-8.42, 0.71, 12.05], [-9.84, 2.72, 12.48], [-6.96, 2.72, 12.5], [0.0, 4.92, 13.1], [-7.01, 0.0, 13.81], [-9.82, 0.0, 13.81], [0.0, 1.76, 14.53], [-6.97, 3.97, 15.15], [-9.86, 3.97, 15.15], [-8.42, 5.96, 15.57], [-8.42, 2.7, 15.88], [0.0, 4.61, 16.52], [-9.78, 1.34, 16.52], [-7.06, 1.34, 16.52], [0.0, 2.06, 17.79], [-7.06, 5.34, 17.79], [-9.78, 5.34, 17.79], [-8.42, 3.97, 18.43], [-8.42, 0.71, 18.73], [-9.86, 2.7, 19.15], [-6.97, 2.7, 19.15], [0.0, 4.92, 19.78], [-7.01, 0.0, 20.49], [-9.82, 0.0, 20.49], [0.0, 1.76, 21.2], [-6.97, 3.97, 21.83], [-9.86, 3.97, 21.83], [-8.42, 5.96, 22.25], [-8.42, 2.7, 22.55], [0.0, 4.61, 23.2], [-9.78, 1.34, 23.2], [-7.06, 1.34, 23.2], [0.0, 2.06, 24.46], [-7.06, 5.34, 24.46], [-9.78, 5.34, 24.46], [-8.42, 3.97, 25.1], [-8.42, 0.71, 25.41], [-9.86, 2.7, 25.83], [-6.97, 2.7, 25.83], [0.0, 4.92, 26.46], [-7.01, 0.0, 27.17], [-9.82, 0.0, 27.17], [0.0, 1.76, 27.88], [-6.98, 3.93, 28.44], [-9.88, 3.99, 28.45], [-8.4, 5.91, 28.93], [-8.46, 2.74, 29.2], [-11.21, 4.74, 29.76], [-9.85, 1.52, 29.92], [-7.25, 1.24, 29.79], [-0.36, 2.1, 31.53], [-6.99, 5.03, 31.2], [-9.79, 5.64, 30.99], [-7.63, 4.92, 33.29], [-8.75, 0.97, 31.91], [-10.28, 2.5, 33.17], [-7.18, 1.65, 33.93], [-11.11, 4.83, 32.63], [-9.79, 6.39, 34.08], [-7.75, 5.05, 46.48], [-6.22, 5.36, 44.32], [-7.76, 5.05, 42.08], [-6.22, 5.36, 39.83], [-7.77, 5.09, 37.6], [-6.07, 5.43, 35.4], [-9.79, 0.19, 46.48], [-8.26, 0.5, 44.32], [-9.8, 0.2, 42.08], [-8.26, 0.51, 39.82], [-9.78, 0.24, 37.59], [-8.11, 0.49, 35.34], [-6.73, 0.8, 46.48], [-5.2, 1.11, 44.32], [-6.74, 0.8, 42.08], [-5.21, 1.12, 39.83], [-6.72, 0.82, 37.56], [-5.25, 1.26, 34.93], [-8.77, 2.62, 46.48], [-7.24, 2.93, 44.32], [-8.78, 2.63, 42.08], [-7.24, 2.93, 39.81], [-8.77, 2.63, 37.53], [-7.28, 3.03, 35.42], [-10.81, 4.44, 46.48], [-9.28, 4.75, 44.32], [-10.82, 4.45, 42.08], [-9.27, 4.75, 39.83], [-10.79, 4.43, 37.64], [-9.26, 4.8, 35.46], [-1.63, 6.27, 46.48], [-0.1, 6.57, 44.32], [-1.64, 6.27, 42.08], [-0.1, 6.57, 39.85], [-1.64, 6.26, 37.68], [-0.14, 6.57, 35.46], [-0.61, 2.02, 46.48], [-10.3, 2.32, 44.32], [-0.62, 2.02, 42.08], [-10.3, 2.32, 39.85], [-0.61, 1.99, 37.59], [-10.33, 2.45, 35.1], [-2.65, 3.84, 46.48], [-1.12, 4.14, 44.32], [-2.66, 3.84, 42.08], [-1.11, 4.13, 39.86], [-2.66, 3.83, 37.61], [-1.06, 4.07, 35.58], [-4.69, 5.66, 46.48], [-3.16, 5.96, 44.32], [-4.7, 5.66, 42.08], [-3.17, 5.96, 39.84], [-4.71, 5.69, 37.59], [-3.05, 5.96, 35.37], [-3.67, 1.41, 46.48], [-2.14, 1.71, 44.32], [-3.68, 1.41, 42.08], [-2.15, 1.72, 39.83], [-3.67, 1.38, 37.54], [-2.13, 1.67, 35.4], [-5.71, 3.23, 46.48], [-4.18, 3.54, 44.32], [-5.72, 3.23, 42.08], [-4.19, 3.53, 39.83], [-5.71, 3.22, 37.54], [-4.08, 3.51, 35.45]], "relaxed_positions_A": [[-1.53, 0.41, 7.28], [-5.77, 1.92, 7.98], [-1.37, 3.91, 8.55], [-4.19, 3.99, 8.5], [-2.63, 5.96, 8.81], [-2.85, 2.7, 9.27], [-4.23, 1.31, 9.8], [-1.47, 1.35, 9.92], [-5.56, 4.63, 9.83], [-5.61, 2.06, 11.14], [-1.43, 5.35, 11.07], [-4.14, 5.35, 11.1], [-2.79, 4.0, 11.76], [-2.81, 0.71, 12.05], [-4.23, 2.72, 12.48], [-1.35, 2.72, 12.5], [-5.61, 4.92, 13.1], [-1.4, 0.0, 13.81], [-4.21, 0.0, 13.81], [-5.61, 1.76, 14.53], [-1.36, 3.97, 15.15], [-4.25, 3.97, 15.15], [-2.81, 5.96, 15.57], [-2.81, 2.7, 15.88], [-5.61, 4.61, 16.52], [-4.17, 1.34, 16.52], [-1.45, 1.34, 16.52], [-5.61, 2.06, 17.79], [-1.45, 5.34, 17.79], [-4.17, 5.34, 17.79], [-2.81, 3.97, 18.43], [-2.81, 0.71, 18.73], [-4.25, 2.7, 19.15], [-1.36, 2.7, 19.15], [-5.61, 4.92, 19.78], [-1.4, 0.0, 20.49], [-4.21, 0.0, 20.49], [-5.61, 1.76, 21.2], [-1.36, 3.97, 21.83], [-4.25, 3.97, 21.83], [-2.81, 5.96, 22.25], [-2.81, 2.7, 22.55], [-5.61, 4.61, 23.2], [-4.17, 1.34, 23.2], [-1.45, 1.34, 23.2], [-5.61, 2.06, 24.46], [-1.45, 5.34, 24.46], [-4.17, 5.34, 24.46], [-2.81, 3.97, 25.1], [-2.81, 0.71, 25.41], [-4.25, 2.7, 25.83], [-1.36, 2.7, 25.83], [-5.61, 4.92, 26.46], [-1.4, 0.0, 27.17], [-4.21, 0.0, 27.17], [-5.61, 1.76, 27.88], [-1.35, 3.92, 28.52], [-4.26, 3.93, 28.45], [-2.81, 5.9, 28.87], [-2.82, 2.68, 29.32], [-5.63, 4.62, 29.77], [-4.09, 1.26, 29.91], [-1.52, 1.35, 30.01], [-5.92, 1.08, 31.36], [-1.37, 5.41, 31.06], [-4.16, 5.24, 31.01], [-2.19, 2.98, 33.2], [-2.9, 0.26, 31.96], [-4.8, 1.29, 33.11], [-1.53, -0.86, 34.11], [-5.19, 3.68, 32.34], [-4.47, 5.22, 34.14], [-7.14, 0.41, 7.28], [-0.16, 1.92, 7.98], [-6.98, 3.91, 8.55], [-9.8, 3.99, 8.5], [-8.24, 5.96, 8.81], [-8.46, 2.7, 9.27], [-9.84, 1.31, 9.8], [-7.08, 1.35, 9.92], [-11.17, 4.63, 9.83], [-0.0, 2.06, 11.14], [-7.04, 5.35, 11.07], [-9.75, 5.35, 11.1], [-8.4, 4.0, 11.76], [-8.42, 0.71, 12.05], [-9.84, 2.72, 12.48], [-6.96, 2.72, 12.5], [0.0, 4.92, 13.1], [-7.01, 0.0, 13.81], [-9.82, 0.0, 13.81], [0.0, 1.76, 14.53], [-6.97, 3.97, 15.15], [-9.86, 3.97, 15.15], [-8.42, 5.96, 15.57], [-8.42, 2.7, 15.88], [0.0, 4.61, 16.52], [-9.78, 1.34, 16.52], [-7.06, 1.34, 16.52], [0.0, 2.06, 17.79], [-7.06, 5.34, 17.79], [-9.78, 5.34, 17.79], [-8.42, 3.97, 18.43], [-8.42, 0.71, 18.73], [-9.86, 2.7, 19.15], [-6.97, 2.7, 19.15], [0.0, 4.92, 19.78], [-7.01, 0.0, 20.49], [-9.82, 0.0, 20.49], [0.0, 1.76, 21.2], [-6.97, 3.97, 21.83], [-9.86, 3.97, 21.83], [-8.42, 5.96, 22.25], [-8.42, 2.7, 22.55], [0.0, 4.61, 23.2], [-9.78, 1.34, 23.2], [-7.06, 1.34, 23.2], [0.0, 2.06, 24.46], [-7.06, 5.34, 24.46], [-9.78, 5.34, 24.46], [-8.42, 3.97, 25.1], [-8.42, 0.71, 25.41], [-9.86, 2.7, 25.83], [-6.97, 2.7, 25.83], [0.0, 4.92, 26.46], [-7.01, 0.0, 27.17], [-9.82, 0.0, 27.17], [0.0, 1.76, 27.88], [-6.98, 3.94, 28.45], [-9.88, 3.99, 28.43], [-8.4, 5.91, 28.91], [-8.47, 2.74, 29.2], [-11.21, 4.72, 29.76], [-9.86, 1.51, 29.92], [-7.24, 1.26, 29.8], [-0.34, 2.0, 31.54], [-6.98, 5.2, 31.23], [-9.76, 5.63, 30.96], [-7.64, 4.91, 33.25], [-8.69, 0.94, 31.88], [-10.24, 2.46, 33.17], [-7.2, 1.69, 33.99], [-11.0, 4.77, 32.61], [-9.78, 6.45, 34.1], [-7.77, 5.17, 46.53], [-6.24, 5.48, 44.37], [-7.77, 5.17, 42.13], [-6.24, 5.47, 39.86], [-7.79, 5.19, 37.62], [-6.15, 5.49, 35.38], [-9.81, 0.31, 46.53], [-8.28, 0.62, 44.37], [-9.81, 0.32, 42.13], [-8.29, 0.62, 39.86], [-9.8, 0.34, 37.62], [-8.18, 0.57, 35.37], [-6.75, 0.92, 46.53], [-5.22, 1.23, 44.37], [-6.75, 0.92, 42.13], [-5.24, 1.23, 39.87], [-6.74, 0.92, 37.58], [-5.21, 1.33, 34.98], [-8.79, 2.74, 46.53], [-7.26, 3.05, 44.37], [-8.79, 2.74, 42.13], [-7.26, 3.04, 39.85], [-8.79, 2.73, 37.57], [-7.31, 3.14, 35.41], [-10.83, 4.56, 46.53], [-9.3, 4.87, 44.37], [-10.83, 4.56, 42.13], [-9.29, 4.86, 39.86], [-10.83, 4.56, 37.63], [-9.27, 4.88, 35.46], [-1.65, 6.38, 46.53], [-0.12, 6.69, 44.37], [-1.65, 6.39, 42.13], [-0.12, 6.68, 39.88], [-1.64, 6.4, 37.69], [-0.19, 6.78, 35.44], [-0.63, 2.13, 46.53], [-10.32, 2.44, 44.37], [-0.63, 2.14, 42.13], [-10.32, 2.44, 39.88], [-0.63, 2.14, 37.65], [-10.42, 2.51, 35.11], [-2.67, 3.96, 46.53], [-1.14, 4.26, 44.37], [-2.67, 3.96, 42.13], [-1.13, 4.25, 39.88], [-2.68, 3.98, 37.62], [-1.16, 4.26, 35.49], [-4.71, 5.78, 46.53], [-3.18, 6.08, 44.37], [-4.71, 5.78, 42.13], [-3.18, 6.08, 39.88], [-4.72, 5.81, 37.64], [-3.17, 6.19, 35.43], [-3.69, 1.53, 46.53], [-2.16, 1.83, 44.37], [-3.69, 1.53, 42.13], [-2.17, 1.84, 39.88], [-3.7, 1.52, 37.64], [-2.18, 1.86, 35.48], [-5.73, 3.35, 46.53], [-4.2, 3.65, 44.37], [-5.73, 3.35, 42.13], [-4.21, 3.65, 39.88], [-5.75, 3.34, 37.57], [-4.14, 3.62, 35.47]], "largest_force_eV_per_A": 0.032}, "notes_on_the_results": {"known_limit": "Against measurements of liquid metals on crystals with a gap, this method's works of separation did worse than predicting no change. They are those of ideal, clean faces, and can be many times the measured ones, above all on diamond, SiC and nitrides. ", "warnings": ["La₂Pd₂O₅'s bare levels, and so the dipole, are those of its partly filled plane, and may be far from a real surface's. So may the line-up, where the crystals hardly bond.", "The joined cell has rearranged, moving an atom of O in La₂Pd₂O₅ by 3.9 Å, and another search could end elsewhere.", "The crystals have begun to react or mix, and the values include that. These atoms have lost at least half of their shortest bonds to their own crystal, and are bonded to the other: 2 Pd of La₂Pd₂O₅ (from O to Mo), 4 O of La₂Pd₂O₅ (from Pd to Mo) and 1 O of La₂Pd₂O₅ (from La to Mo)."]}, "run_times": ["structure search with the learned potential PET-MAD and D3 (210 atoms): 414 s on 16 vCPUs (Intel Xeon).", "r²SCAN+rVV10 potentials and edges of a bulk crystal in our DFT code (18 atoms): 8 s on 16 vCPUs (AMD EPYC).", "HSE06 band edges of a bulk crystal in our DFT code (18 atoms): 20 s on 16 vCPUs (Intel Xeon).", "r²SCAN+rVV10 relaxation of a slab in our DFT code, 4 runs (66 to 210 atoms): 143 to 4,515 s each on 16 vCPUs (Intel Xeon).", "r²SCAN+rVV10 single point of a slab in our DFT code (210 atoms): 754 s on 60 vCPUs (Intel Xeon).", "r²SCAN+rVV10 single point of a slab in our DFT code, 2 runs (66 to 144 atoms): 138 to 284 s each on 16 vCPUs (Intel Xeon)."]}